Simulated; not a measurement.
{"series": "Pairs of a vacancy of O with a defect on a site of Al in rhombohedral LaAlO3, at the charge -1", "what_changes": "the partner", "about": "These values are gathered from the members' own records, and the series may have further members that aren't given here. A pair of members is compared in the methods that have both. The methods disagree on it if two put it in opposite orders, each by more than any stated margin, and it's otherwise too close to tell if one is within that margin. Signs are counted likewise. A percentage is null where the mean size is within the margin. Agreement between methods doesn't show that they're right.", "quantities": [{"quantity": "the relaxation volume with the Fermi level tied to the valence band's edge, in Å³", "methods_and_checks": ["Plane-wave PAW DFT, from supercells' stresses, with each method on its own lattice. Against measurements, and as a share of their mean size, HSE06 missed the volumes of 12 dopants in Si, Ge, GaAs and diamond by 20% on average, the pressure shifts of 16 levels in Si, Ge, GaAs and InP by 19%, and the traceless dipoles of 6 defects in Si and diamond by 26%, with every clear sign right. Most of those levels' shifts are largely the band's own. No other host was checked, and so no oxide or nitride."], "members": [{"member": "Hf on a site of Al", "HSE06": 13.5, "DD-r²SCAN": 13.5, "r²SCAN": 13.1}, {"member": "Mg on a site of Al", "HSE06": 5.1, "DD-r²SCAN": 4.9, "r²SCAN": 4.8}, {"member": "a vacancy of Al", "HSE06": 4.0, "DD-r²SCAN": 3.6, "r²SCAN": 3.5}], "agreement": {"margin": 0.7, "all methods": {"on_each_member's_sign": {"agree": 3, "disagree": 0}, "on_each_pair's_order": {"agree": 3, "disagree": 0}}, "DD-r²SCAN against HSE06": {"on_each_member's_sign": {"agree": 3, "disagree": 0}, "on_each_pair's_order": {"agree": 3, "disagree": 0}, "mean_difference": -0.2, "mean_absolute_difference_as_percent_of_the_mean_size": 2.7, "mean_absolute_difference_in_changes_between_members_as_percent_of_their_mean_size": 4.2}, "r²SCAN against HSE06": {"on_each_member's_sign": {"agree": 3, "disagree": 0}, "on_each_pair's_order": {"agree": 3, "disagree": 0}, "mean_difference": -0.4, "mean_absolute_difference_as_percent_of_the_mean_size": 5.3, "mean_absolute_difference_in_changes_between_members_as_percent_of_their_mean_size": 2.1}}}]}